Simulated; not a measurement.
{"formula": "Ag2AsO4", "space_group": "Fddd", "property": "plasma frequency and Fermi velocity", "method": {"name": "r²SCAN", "program": "The DFT code and BoltzTraP2 26.3.1", "known_error": "In our tests on 28 metals, its plasma frequencies missed the measured ones by 13% in the median and were mostly too high, most of all in the magnets Fe and FeSn, at 1.7 and 2.6 times the measured."}, "notes": ["BoltzTraP2 interpolated the bands from 3496 irreducible k-points. The sums over the Fermi surface are at 300 K, without spin–orbit coupling. The plasma frequency is Drude's, unscreened. All electrons are taken to have one mean free path λ, which isn't calculated. Correlations that make electrons heavier are left out.", "These are the figures of the magnetic order that is given, and can change much with that order.", "The remaining notes are on the crystal's structure and ground state.", "Without a U, r²SCAN can turn an insulating oxide or halide with moments into a metal.", "r²SCAN can give a metal moments that are too large, or that the real one lacks, and can choose the wrong order."], "caution": "Some of these results are doubtful; see the notes after them.", "structure": {"origin_choice": 2, "cell": {"a": 6.004, "b": 10.285, "c": 12.273}, "sites": [["Ag", "16f", 0.125, 0.4521, 0.125], ["As", "8a", 0.125, 0.125, 0.125], ["O", "32h", 0.0344, 0.2741, 0.4524]], "relaxed_in": "r²SCAN", "starting_structure": "a guess, made by putting other elements into another crystal's structure, and relaxing or resizing it with learned potentials"}, "values": {"plasma_frequency_eV": 1.22, "rms_fermi_velocity_1e5_m_per_s": 1.67, "resistivity_times_mean_free_path_1e-16_ohm_m2": 60.9, "lowest_plasma_frequency_eV": 0.62, "highest_plasma_frequency_eV": 1.61, "resistivity_times_mean_free_path_along_best_axis_1e-16_ohm_m2": 38.5, "resistivity_times_mean_free_path_along_worst_axis_1e-16_ohm_m2": 201, "spin_polarisation_of_current_percent": -100}, "ground_state": {"method": "r²SCAN", "program": "dft", "energy_above_hull_meV_per_atom": 0, "magnetic_order": "ferromagnetic"}, "notes_on_the_results": {"notes": ["The plasma frequency is 1.61 eV along c, 1.22 along a and 0.62 along b, with a root mean square of 1.22.", "The resistivity times λ is 38.5 × 10⁻¹⁶ Ω m² along c, 54.6 along a and 201 along b, with a harmonic mean of 60.9.", "The mean plasma frequency is 0.01 eV for the majority spin and 1.22 eV for the minority spin, which add in squares. In these sums the two spins have 0.00 and 0.28 states per eV and atom. With one relaxation time, the current's spin polarisation is 100%, in favour of the minority spin.", "In this method it has few carriers, whose number rests on a slight overlap of the bands, so these figures are only rough."]}, "run_times": {"this_property": ["r²SCAN single point with band energies, 17 runs (14 atoms, 576 k-points, spin-polarised): from 32 s (bands at 79 k-points) to 57 s (bands at 500 k-points) on 16 vCPUs (AMD EPYC), summing to 13 min.", "BoltzTraP2, band interpolation and Boltzmann transport, 4 runs (14 atoms, 8 bands): from 5 s (79 irreducible k-points) to 13 s (1,323 irreducible k-points) on 4 vCPUs (AMD EPYC), summing to 29 s.", "BoltzTraP2, band interpolation and Boltzmann transport (14 atoms, 8 bands, 3,496 irreducible k-points): 44 s on 32 vCPUs (AMD EPYC).", "Together these used 3.9 vCPU-hours."]}}